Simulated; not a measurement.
{"formula": "KBa4As3O", "space_group": "I4/mcm", "property": "orbital make-up of the electronic states", "method": {"name": "r²SCAN+rVV10, with Löwdin's projections of the states", "program": "our DFT code", "known_error": "In our tests on 61 crystals, our DFT code and VASP agreed within 0.05 eV on a centre and 1 point on a share nine times in ten, but another choice of orbitals often changes a share by 10 to 60% of itself, and typically moves a centre by 0.1 eV, or by 0.3 for an early metal's d and 0.7 for a metal's p."}, "notes": ["Our DFT code projects the states on free atoms' orbitals, made orthogonal by Löwdin's method, and our own script averages over energy, so counts and shares are approximate.", "A shell's centre is the mean energy of the middle 80% of its filled states, over all its element's atoms, and its marks are the means around their 10% and 90% points. Its count includes its share of the bonds, so a formally empty shell has one too.", "What a shell has below the lowest energy that is counted, as in the 2s bands of N, O and F, is left out, so its count can be short.", "Energies are from the valence-band top, and states are counted down to −12 eV, or −17 for K 3p, Ba 5p and As 4s. A shell may have gaps between its marks, so its centre is a mean and needn't be a level. Weight in a distant band can pull a mark far out, and the centre too.", "The shares of the highest filled and the lowest empty state are means over any states that are degenerate with them. Those within 0.3 eV can differ, since a flatter band nearby can outweigh that state.", "The rest of the states lies in shells that aren't named, such as most elements' outer s, or in no orbital, as between the atoms. Most metals' empty p shells aren't projected on, so their neighbours' counts and shares take in part of that weight.", "The empty d shell of Ba is projected on for the shares, and not for the counts.", "The d shell of Ba is wide enough to take in part of the neighbours' states, so its weight in the filled states can be too high.", "These states are calculated without spin–orbit coupling, which would split Ba 5p.", "The remaining notes are on the crystal's structure and ground state.", "The gap in r²SCAN+rVV10 is typically 20 to 30% too narrow, by our tests."], "values": {"filled_shells": {"K 3p": {"electrons_per_atom": 6.0, "centre_eV": -14.68, "lower_mark_eV": -14.7, "upper_mark_eV": -14.6}, "Ba 5p": {"electrons_per_atom": 5.9, "centre_eV": -12.96, "lower_mark_eV": -13.5, "upper_mark_eV": -12.2}, "As 4s": {"electrons_per_atom": 1.8, "centre_eV": -9.22, "lower_mark_eV": -11.4, "upper_mark_eV": -8.4}, "As 4p": {"electrons_per_atom": 4.5, "centre_eV": -1.19, "lower_mark_eV": -2.6, "upper_mark_eV": -0.3}, "O 2p": {"electrons_per_atom": 5.3, "centre_eV": -2.66, "lower_mark_eV": -2.9, "upper_mark_eV": -2.2}}, "shares_within_0.3_eV_of_the_valence_band_top_percent": {"As 4p": 78, "Ba 5d": 15, "O 2p": 1, "the rest": 6}, "shares_within_0.3_eV_of_the_conduction_band_bottom_percent": {"Ba 5d": 54, "As 4p": 28, "As 4s": 5, "O 2p": 1, "the rest": 13}, "shares_of_the_highest_filled_state_percent": {"As 4p": 83, "Ba 5d": 12, "the rest": 5}, "shares_of_the_lowest_empty_state_percent": {"Ba 5d": 56, "As 4p": 25, "As 4s": 5, "O 2p": 1, "the rest": 13}}, "structure": {"cell": {"a": 8.364, "c": 15.903}, "sites": [["K", "4c", 0, 0, 0], ["Ba", "16l", 0.1665, 0.6665, 0.1508], ["As", "4a", 0, 0, 0.25], ["As", "8h", 0.3935, 0.8935, 0], ["O", "4b", 0, 0.5, 0.25]], "relaxed_in": "r²SCAN+rVV10", "starting_structure": "a guess, made by putting other elements into another crystal's structure, and relaxing or resizing it with learned potentials"}, "ground_state": {"method": "r²SCAN+rVV10", "program": "our DFT code", "energy_above_hull_meV_per_atom": 0, "magnetic_order": "none"}, "notes_on_the_results": {"notes": ["The highest energy at which K 3p holds most of the states is −14.64 eV, and the next band begins 0.80 eV above that. The highest energy at which Ba 5p holds most of the states is −12.14 eV, and the next band begins 1.35 eV above that."]}, "run_times": {"this_property": ["Our DFT code, r²SCAN+rVV10 single point with density of states, 2 runs (18 atoms, 4×4×4 k-mesh, 8×8×8 k-mesh for the density of states): 23 to 57 s each on 16 vCPUs.", "Of these, the runs added for the analysis of the shells (methods run: r²SCAN+rVV10) used 15 vCPU-minutes.", "Of these, the runs added for the analysis of the band edges (methods run: r²SCAN+rVV10) used 6.1 vCPU-minutes.", "A calculation may also rest on runs that weren't added for it."]}}